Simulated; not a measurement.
{"formula": "FrRbSeO3", "space_group": "P-3m1", "property": "orbital make-up of the electronic states", "method": {"name": "r²SCAN, with Löwdin's projections of the states", "program": "our DFT code", "known_error": "In our tests on 61 crystals, our DFT code and VASP agreed within 0.05 eV on a centre and 1 point on a share nine times in ten, but another choice of orbitals often changes a share by 10 to 60% of itself, and typically moves a centre by 0.1 eV, or by 0.3 for an early metal's d and 0.7 for a metal's p."}, "notes": ["Our DFT code projects the states on free atoms' orbitals, made orthogonal by Löwdin's method, and our own script averages over energy, so counts and shares are approximate.", "A shell's centre is the mean energy of the middle 80% of its filled states, over all its element's atoms, and its marks are the means around their 10% and 90% points. Its count includes its share of the bonds, so a formally empty shell has one too.", "What a shell has below the lowest energy that is counted, as in the 2s bands of N, O and F, is left out, so its count can be short.", "Energies are from the valence-band top, and states are counted down to −12 eV, or −17 for Rb 4p. A shell may have gaps between its marks, so its centre is a mean and needn't be a level. Weight in a distant band can pull a mark far out, and the centre too.", "The shares of the highest filled and the lowest empty state are means over any states that are degenerate with them. Those within 0.3 eV can differ, since a flatter band nearby can outweigh that state.", "These states are calculated without spin–orbit coupling, which would split Rb 4p and Se 4p.", "The remaining notes are on the crystal's structure and ground state.", "Nearly all the compounds of Fr from which the hull is built are copies of like elements' compounds, so a missing competing phase is likelier than usual.", "The gap in r²SCAN is typically 20 to 30% too narrow, by our tests."], "caution": "Some of these results are doubtful; see the notes after them.", "structure": {"cell": {"a": 6.483, "c": 7.696}, "sites": [["Fr", "2d", "1/3", "2/3", 0.158], ["Rb", "1a", 0, 0, 0], ["Rb", "1b", 0, 0, 0.5], ["Se", "2d", "1/3", "2/3", 0.6719], ["O", "6i", 0.1959, 0.8041, 0.7643]], "relaxed_in": "r²SCAN", "starting_structure": "a guess, made by putting other elements into another crystal's structure, with its cell estimated from like compounds, by learned potentials and a fit to DFT's volumes"}, "values": {"filled_shells": {"Rb 4p": {"electrons_per_atom": 6.0, "centre_eV": -9.42, "lower_mark_eV": -9.8, "upper_mark_eV": -9.1}, "Se 4p": {"electrons_per_atom": 2.2, "centre_eV": -4.42, "lower_mark_eV": -6.2, "upper_mark_eV": -1.5}, "O 2p": {"electrons_per_atom": 5.0, "centre_eV": -2.02, "lower_mark_eV": -5.4, "upper_mark_eV": -0.4}}, "shares_within_0.3_eV_of_the_valence_band_top_percent": {"O 2p": 72, "Se 4p": 11, "the rest": 17}, "shares_within_0.3_eV_of_the_conduction_band_bottom_percent": {"Se 4p": 34, "O 2p": 20, "the rest": 46}, "shares_of_the_highest_filled_state_percent": {"O 2p": 71, "Se 4p": 13, "the rest": 16}, "shares_of_the_lowest_empty_state_percent": {"Se 4p": 30, "O 2p": 19, "the rest": 50}}, "ground_state": {"method": "r²SCAN", "program": "our DFT code", "energy_above_hull_meV_per_atom": 0, "magnetic_order": "none"}, "notes_on_the_results": {"notes": ["The highest energy at which Rb 4p holds most of the states is −8.97 eV, and the next band begins 2.55 eV above that.", "The rest of the states lies in shells that aren't named, such as most elements' outer s, or in no orbital, as between the atoms. At the conduction-band bottom it is so large that the named shells are a poor description. Most metals' empty p shells aren't projected on, so their neighbours' counts and shares take in part of that weight."]}, "run_times": {"this_property": ["Our DFT code, r²SCAN single point with density of states (12 atoms, 100 k-points, 800-point k-mesh for the density of states): 18 s on 16 vCPUs (Intel Xeon)."]}}